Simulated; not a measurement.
{"material": "amorphous Si₁₁Sb₈Se₈₁", "family": "chalcogenide glasses", "design": {"Ge": 0, "As": 0, "Sb": 8, "Si": 11, "Ga": 0, "chalcogens": {"Se": 100}}, "nominal_atomic_percent": {"Si": 11, "Sb": 8, "Se": 81.0}, "method": "One small cell of this glass. Two learned potentials were used, both NEPs fitted to r²SCAN-D3. The second is the first, fitted further with 1,739 structures of Sb with S, Se or Te. The second quenched this cell from the melt, at the density of its own larger glasses. The first's quench, which is also among the runs, only gave the glass's own record its density. r²SCAN-D3 in the DFT code relaxed the atoms without spin, with the volume held, and HSE06 was run on the result. A gap lies between a cell's highest filled and lowest empty levels at Γ. The gap without tail states leaves about four orbitals per hundred atoms out of each band. The formation energy is from the elements' crystals, with no correction. The quench is many orders of magnitude faster than any real melt's, and the glass has no hydrogen or pores, so a deposited film may be denser or lighter. This composition may crystallise or unmix when it is really melted. The potentials' structures are approximate, which can leave the gaps a little too narrow, and the second's haven't been compared with measurements. No glass with Sb and without Ge was compared with measurements.", "check_against_measurements": "None of these values has been checked against measurements.", "atoms_in_the_cell": {"Sb": 6, "Se": 64, "Si": 9}, "shows_crystalline_order": false, "formation_energy_ev_per_atom": -0.122, "r2scan_gap_ev": null, "r2scan_gap_without_tail_states_ev": 1.557, "hse06_gap_ev": null, "hse06_gap_without_tail_states_ev": 2.167, "relaxation": {"converged": true, "largest_force_left_ev_per_angstrom": 0.038}, "structure_from_the_learned_potential": {"cubic_cell_side_angstrom": 13.547, "positions_angstrom": {"Sb": [[4.891, 13.318, 11.126], [12.735, 11.601, 3.13], [7.572, 6.723, 13.324], [11.112, 9.416, 11.282], [9.659, 1.586, 1.488], [0.188, 1.645, 13.538]], "Se": [[9.125, 5.097, 2.845], [4.511, 3.178, 4.029], [6.5, 4.677, 7.771], [11.275, 4.06, 10.155], [4.749, 9.334, 4.971], [7.25, 12.038, 4.443], [3.707, 4.984, 5.29], [2.059, 1.93, 6.488], [9.851, 5.636, 6.945], [9.018, 0.373, 6.563], [11.458, 7.004, 12.219], [5.63, 8.774, 7.145], [13.327, 7.837, 4.811], [7.55, 1.866, 2.966], [8.757, 2.891, 12.88], [2.373, 11.11, 0.146], [11.063, 8.686, 8.759], [5.224, 7.806, 13.169], [10.197, 1.898, 7.919], [4.031, 9.891, 10.584], [7.397, 10.588, 12.197], [10.863, 12.261, 9.399], [6.627, 9.879, 3.69], [1.03, 12.899, 9.566], [7.609, 3.519, 9.482], [8.882, 12.686, 1.021], [8.537, 9.167, 0.211], [11.379, 0.212, 3.861], [2.793, 4.027, 7.209], [2.18, 8.134, 2.106], [5.166, 12.855, 1.457], [1.692, 5.88, 12.409], [12.188, 11.653, 0.55], [6.786, 1.052, 6.722], [3.816, 1.233, 5.121], [3.822, 12.05, 7.394], [11.567, 4.71, 5.625], [7.134, 7.789, 9.908], [2.176, 3.108, 1.26], [5.378, 1.044, 13.376], [1.884, 9.199, 7.974], [7.326, 13.347, 10.23], [0.121, 9.762, 11.258], [13.309, 1.503, 3.496], [12.268, 3.814, 0.191], [1.585, 2.256, 11.397], [10.059, 10.612, 7.904], [7.11, 6.172, 2.302], [2.705, 10.401, 2.373], [1.204, 13.227, 2.977], [0.066, 8.237, 1.093], [12.45, 1.534, 7.458], [9.979, 5.899, 10.779], [10.843, 6.525, 2.125], [10.22, 8.64, 2.94], [4.875, 4.01, 12.348], [4.38, 1.695, 9.466], [11.663, 0.82, 11.809], [13.306, 6.08, 6.356], [4.755, 5.457, 10.476], [13.386, 11.65, 6.48], [11.154, 8.719, 5.092], [8.011, 4.54, 5.993], [2.539, 6.063, 10.238]], "Si": [[6.588, 1.533, 8.966], [4.02, 9.936, 8.281], [0.29, 10.203, 13.483], [2.602, 3.808, 12.725], [7.195, 13.225, 2.449], [1.642, 11.49, 7.863], [5.993, 8.971, 11.349], [12.723, 12.934, 8.239], [10.918, 2.917, 12.125]]}}, "structure_relaxed_by_dft": {"cubic_cell_side_angstrom": 13.547, "positions_angstrom": {"Sb": [[3.984, 13.523, 10.489], [13.113, 11.358, 3.152], [7.617, 6.753, 0.003], [11.324, 9.195, 11.457], [9.862, 1.3, 0.824], [0.133, 1.59, 0.349]], "Se": [[9.437, 4.896, 2.379], [4.834, 3.757, 3.75], [6.613, 4.586, 7.591], [11.513, 4.014, 9.899], [4.812, 9.752, 5.09], [7.581, 12.044, 3.876], [4.432, 6.028, 4.559], [1.773, 3.962, 5.652], [9.443, 6.105, 5.916], [8.716, 0.216, 6.949], [10.618, 6.738, 12.133], [5.592, 8.865, 7.269], [13.28, 8.018, 5.297], [7.909, 1.735, 2.62], [8.901, 2.94, 12.523], [2.745, 10.724, 0.144], [11.419, 8.806, 8.911], [5.17, 7.777, 13.419], [9.954, 1.976, 8.151], [4.196, 10.075, 10.778], [7.864, 9.903, 11.762], [10.461, 12.26, 9.664], [6.687, 9.841, 3.733], [0.581, 12.429, 10.027], [7.472, 3.19, 9.339], [8.602, 12.673, 0.203], [8.443, 9.218, 0.409], [11.264, 13.194, 3.69], [3.238, 5.627, 6.488], [2.676, 8.523, 2.919], [5.031, 13.267, 1.25], [2.314, 5.631, 12.916], [12.606, 11.279, 0.57], [6.638, 1.143, 6.37], [3.611, 2.536, 5.294], [3.469, 12.032, 7.795], [11.488, 4.855, 5.793], [6.456, 7.266, 9.87], [1.956, 3.019, 1.745], [5.549, 1.043, 12.87], [1.864, 9.009, 8.186], [6.505, 13.142, 9.829], [0.381, 8.803, 11.629], [12.913, 1.345, 3.538], [12.353, 3.806, 0.003], [1.749, 2.016, 11.772], [9.788, 10.421, 8.34], [7.542, 6.214, 2.545], [2.81, 10.842, 2.501], [1.209, 13.357, 3.331], [0.625, 8.124, 1.804], [12.143, 1.352, 7.482], [9.877, 5.677, 10.194], [11.259, 6.536, 2.201], [10.519, 8.556, 2.891], [5.062, 3.31, 13.206], [3.984, 2.074, 9.004], [11.705, 0.711, 11.786], [12.905, 6.284, 6.882], [4.965, 5.378, 10.271], [13.164, 11.614, 6.796], [11.156, 8.96, 5.217], [7.957, 4.321, 5.714], [2.743, 5.884, 10.603]], "Si": [[6.155, 1.46, 8.582], [3.959, 9.877, 8.49], [0.661, 9.733, 0.116], [2.753, 3.406, 13.239], [7.243, 13.241, 1.933], [1.318, 11.23, 8.224], [5.882, 8.717, 11.525], [12.389, 12.9, 8.555], [11.083, 2.867, 11.872]]}}, "notes_on_the_results": {"why_null": "Values of r2scan_gap_ev and hse06_gap_ev that aren't known to be sound are left out."}, "run_times": ["the first learned potential's quench at 0.5 K/ps in LAMMPS, 4 melts to a run, 4 runs (400 atoms): 4,888 to 5,799 s each on 4 vCPUs (AMD EPYC).", "the second learned potential's quench at 0.5 K/ps in LAMMPS, 16 melts to a run: 6,863 s on 16 vCPUs (AMD EPYC).", "the second learned potential's quench of small cells in LAMMPS, 6 cells to a run: 97 s on 8 vCPUs (Intel Xeon).", "r²SCAN-D3 relaxation of the atoms in the DFT code, 6 cells to a run: 605 s on 16 vCPUs (Intel Xeon).", "HSE06 single point, 6 cells to a run: 871 s on 16 vCPUs (Intel Xeon).", "r²SCAN-D3 single point, 6 cells to a run: 219 s on 16 vCPUs (Intel Xeon)."]}